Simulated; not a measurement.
{"title": "Nb dissolved in NiSi₂", "series": ["Guests in NiSi₂, between the sites", "Guests in NiSi₂, on the Ni site", "Guests in NiSi₂, on the Si site", "Nb in silicides, between the sites", "Nb in silicides, on a metal's site", "Nb in silicides, on a non-metal's site"], "method": "Plane-wave PAW DFT in our DFT code, in a neutral periodic cell of the ideal crystal, of fixed size, at 0 K, with no zero-point energy or spin–orbit coupling. The learned potential PET-MAD-S 1.6 proposed starting structures, and gives none of the values. r²SCAN relaxed them with quicker settings: a 2×2×2 k-mesh, a smearing of 0.2 eV, coarser grids, larger cores for a host's late metals, and plane waves that fade out around 390 eV. r²SCAN's energies are single points at those structures, on a 5×5×5 mesh (interpolated from a coarser one) with that cutoff at 510 eV and a search for lower electronic and magnetic states, and are extrapolated from a smearing of 0.1 eV to none. PBEsol, RPBE and optB86b-vdW gave single points on the coarse mesh, with spin only where r²SCAN has moments and with those structures stretched to each one's own lattice, and take r²SCAN's correction for the mesh.", "definitions": "A solution energy is that of putting one guest atom in the crystal, and is positive where that costs energy. The guest comes from body-centred cubic Nb. A removed host atom goes to a reservoir at either of two limits. Each is where the host meets that pure element (face-centred cubic Ni; diamond-cubic Si) or, if that comes first, where the other element's vacancies cost nothing. Each method has its own limits, which are named as in r²SCAN. These are outer bounds, which ignore antisites, the host's other compounds and any that the guest would form. A relaxation volume is by how much the defect would swell a free crystal, from the cell's pressure. The strain energy is roughly what that swelling would take off the solution energy, and hasn't been taken off. A route's highest saddle includes the making of any vacancy, and so is its activation energy in equilibrium, along its easiest direction. Routes and sites that aren't listed aren't compared, and may be lower.", "known_errors": "These solution energies haven't been checked against measurements. Interstitials' barriers in compounds haven't been checked against measurements. In tests, a final mesh 1.6 times as dense moved 9 solution energies by 0.03 eV on average (0.9% of their size, and 0.06 eV at most). Cells of twice the size moved 15 solution energies by 0.05 eV on average (1.4% of their size, and 0.19 eV at most). VASP in our DFT code's place moved 9 solution energies by 0.01 eV on average (0.3% of their size, and 0.03 eV at most).", "doubts": ["Some of these results are doubtful; see the notes after them."], "host": {"name": "NiSi₂", "structure": "fluorite", "space_group": "Fm-3m (225)", "r²SCAN lattice constants, Å": [5.386, 5.386, 5.386], "r²SCAN bulk modulus, GPa": 161, "supercell": "192 sites, at least 15.23 Å from their images", "formation energy, eV per atom": {"r²SCAN": -0.35, "PBEsol": -0.45, "RPBE": -0.31, "optB86b-vdW": -0.33}, "r²SCAN mean Bader charges, e": {"Ni": -0.97, "Si": 0.49}, "r²SCAN chemical potentials, in eV from the pure elements'": {"Ni-rich (where Si vacancies cost nothing)": {"Ni": -0.71, "Si": -0.17}, "Si-rich": {"Ni": -1.05, "Si": 0.0}}}, "sites": {"on the Ni site": {"solution energy, eV": {"against pure Ni": {"r²SCAN": 2.91, "PBEsol": 2.85, "RPBE": 2.56, "optB86b-vdW": 2.65}, "Ni-rich (where Si vacancies cost nothing)": {"r²SCAN": 2.19, "PBEsol": 2.85, "RPBE": 2.56, "optB86b-vdW": 2.65}, "Si-rich": {"r²SCAN": 1.86, "PBEsol": 1.5, "RPBE": 1.63, "optB86b-vdW": 1.66}}, "agreement": "r²SCAN, PBEsol, RPBE and optB86b-vdW put its value against pure Ni from 2.56 to 2.91 eV, a spread of 12% of r²SCAN's value.", "in r²SCAN": {"guest's nearest atoms' distances, Å": {"Si": [2.49, 2.49, 2.49, 2.49, 2.49, 2.49, 2.49, 2.49]}, "guest's Bader charge, e": 0.54, "guest's Bader volume, Å³": 14.3, "guest's moment, μB": 0.58, "relaxation volume, Å³": 15.8, "those distances in the perfect crystal, Å": {"Si": [2.33, 2.33, 2.33, 2.33, 2.33, 2.33, 2.33, 2.33]}, "guest's distance from the site, Å": 0.0, "largest move of a host atom, Å": 0.16, "strain energy of the fixed cell, eV": 0.05, "atoms around the guest (x y z from it, Å)": "Si 1.43 1.44 1.44; Si -1.44 -1.44 -1.43; Si 1.44 1.44 -1.43; Si 1.44 -1.43 1.44; Si 1.43 -1.44 -1.44; Si -1.44 1.44 1.44; Si -1.44 1.43 -1.44; Si -1.44 -1.44 1.43"}}, "on the Si site": {"solution energy, eV": {"against pure Si": {"r²SCAN": 0.63, "PBEsol": 0.83, "RPBE": 0.57, "optB86b-vdW": 0.61}, "Ni-rich (where Si vacancies cost nothing)": {"r²SCAN": 0.46, "PBEsol": 0.15, "RPBE": 0.1, "optB86b-vdW": 0.12}, "Si-rich": {"r²SCAN": 0.63, "PBEsol": 0.83, "RPBE": 0.57, "optB86b-vdW": 0.61}}, "agreement": "r²SCAN, PBEsol, RPBE and optB86b-vdW put its value against pure Si from 0.57 to 0.83 eV, a spread of 41% of r²SCAN's value.", "in r²SCAN": {"guest's nearest atoms' distances, Å": {"Ni": [2.46, 2.46, 2.46, 2.46], "Si": [2.7, 2.7, 2.7, 2.7, 2.7, 2.7]}, "guest's Bader charge, e": 1.16, "guest's Bader volume, Å³": 13.6, "guest's moment, μB": 0.0, "relaxation volume, Å³": 7.5, "those distances in the perfect crystal, Å": {"Ni": [2.33, 2.33, 2.33, 2.33], "Si": [2.69, 2.69, 2.69, 2.69, 2.69, 2.69]}, "guest's distance from the site, Å": 0.0, "largest move of a host atom, Å": 0.14, "strain energy of the fixed cell, eV": 0.01, "atoms around the guest (x y z from it, Å)": "Ni -1.42 1.42 1.42; Ni 1.42 -1.42 1.42; Ni 1.42 1.42 -1.42; Ni -1.42 -1.42 -1.42; Si 0.00 0.00 -2.70; Si 0.00 -2.70 0.00; Si -2.70 0.00 0.00; Si 2.70 0.00 0.00; Si 0.00 2.70 0.00; Si 0.00 0.00 2.70"}}, "added, as an interstitial": {"solution energy, eV": {"r²SCAN": 0.25, "PBEsol": -0.08, "RPBE": -0.08, "optB86b-vdW": -0.02}, "agreement": "r²SCAN, PBEsol, RPBE and optB86b-vdW put it from -0.08 to 0.25 eV, a spread of 132% of r²SCAN's value, and differ on its sign.", "in r²SCAN": {"form": "The guest lies off the sites, 2.33 Å from the nearest.", "guest's nearest atoms' distances, Å": {"Si": [2.5, 2.5, 2.5, 2.5, 2.5, 2.5, 2.5, 2.5], "Ni": [2.8, 2.8, 2.8, 2.8, 2.8, 2.8]}, "guest's Bader charge, e": 0.72, "guest's Bader volume, Å³": 12.0, "guest's moment, μB": 0.0, "relaxation volume, Å³": 17.7, "atoms around the guest (x y z from it, Å)": "Si -1.44 -1.44 -1.44; Si 1.44 -1.44 -1.44; Si -1.44 -1.44 1.44; Si -1.44 1.44 -1.44; Si 1.44 -1.44 1.44; Si 1.44 1.44 1.44; Si -1.44 1.44 1.44; Si 1.44 1.44 -1.44; Ni 0.00 2.80 0.00; Ni 0.00 0.00 2.80; Ni 2.80 0.00 0.00; Ni 0.00 0.00 -2.80; Ni -2.80 0.00 0.00; Ni 0.00 -2.80 0.00", "strain energy of the fixed cell, eV": 0.06}}}, "compared": {"Ni-rich (where Si vacancies cost nothing)": {"lowest of these sites": {"r²SCAN": "interstitial", "PBEsol": "interstitial", "RPBE": "interstitial", "optB86b-vdW": "interstitial"}, "each route's highest saddle over the guest on its lowest site, eV": {"as an interstitial": {"r²SCAN": 5.43, "PBEsol": 5.3, "RPBE": 4.85, "optB86b-vdW": 5.0}}}, "Si-rich": {"lowest of these sites": {"r²SCAN": "interstitial", "PBEsol": "interstitial", "RPBE": "interstitial", "optB86b-vdW": "interstitial"}, "each route's highest saddle over the guest on its lowest site, eV": {"as an interstitial": {"r²SCAN": 5.43, "PBEsol": 5.3, "RPBE": 4.85, "optB86b-vdW": 5.0}}}}, "notes_on_the_results": {"doubts": ["The route as an interstitial has doubts, which its own record lists."]}, "run_times": ["r²SCAN relaxation of the perfect supercell, in our DFT code (192 atoms): 103 s on 16 vCPUs (AMD EPYC).", "r²SCAN single points at the full cutoff, on the fine mesh with a search for lower electronic states, and on the coarse mesh, in our DFT code, 5 runs (192 to 193 atoms): 68 to 137 s each on one H100.", "single points in PBEsol, RPBE, optB86b-vdW, in our DFT code, 4 runs (192 to 193 atoms): 13 to 40 s each on one H100.", "relaxations of a reference crystal or molecule in each functional, in our DFT code, 8 runs (1 to 8 atoms): 6 to 19 s each on 8 vCPUs (AMD EPYC).", "a search for single sites' forms with the learned potential PET-MAD-S 1.6, which only proposes structures, 2 runs (192 atoms): 121 to 311 s each on 8 vCPUs (AMD EPYC, Intel Xeon).", "r²SCAN relaxations of one site, in our DFT code, 2 runs (192 atoms): 325 to 934 s each on 8 vCPUs (AMD EPYC 9755, Intel Xeon Platinum 8488C).", "a search for forms and paths with the learned potential PET-MAD-S 1.6, which only proposes structures, 2 runs (193 atoms): 5,597 to 8,115 s each on 16 vCPUs (AMD EPYC).", "a stretch of the search for the lowest path, which is many r²SCAN relaxations and elastic bands, in our DFT code, 2 runs (193 atoms): 711 to 757 s each on one H100.", "a search for forms and paths with the learned potential PET-OMat-S 1.0, which only proposes structures (193 atoms): 3,432 s on 8 vCPUs (AMD EPYC)."]}